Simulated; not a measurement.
{"formula": "LiRaLaTeO6", "space_group": "F-43m", "property": "orbital make-up of the electronic states", "method": {"name": "r²SCAN, with Löwdin's projections of the states", "program": "our DFT code", "known_error": "In our tests on 61 crystals, our DFT code and VASP agreed within 0.05 eV on a centre and 1 point on a share nine times in ten, but another choice of orbitals often changes a share by 10 to 60% of itself, and typically moves a centre by 0.1 eV, or by 0.3 for an early metal's d and 0.7 for a metal's p."}, "notes": ["Our DFT code projects the states on free atoms' orbitals, made orthogonal by Löwdin's method, and our own script averages over energy, so counts and shares are approximate.", "A shell's centre is the mean energy of the middle 80% of its filled states, over all its element's atoms, and its marks are the means around their 10% and 90% points. Its count includes its share of the bonds, so a formally empty shell has one too.", "What a shell has below the lowest energy that is counted, as in the 2s bands of N, O and F, is left out, so its count can be short.", "Energies are from the valence-band top, and states are counted down to −12 eV, or −17 for Te 5s. A shell may have gaps between its marks, so its centre is a mean and needn't be a level. Weight in a distant band can pull a mark far out, and the centre too.", "The shares of the highest filled and the lowest empty state are means over any states that are degenerate with them. Those within 0.3 eV can differ, since a flatter band nearby can outweigh that state.", "The rest of the states lies in shells that aren't named, such as most elements' outer s, or in no orbital, as between the atoms. Most metals' empty p shells aren't projected on, so their neighbours' counts and shares take in part of that weight.", "The empty d shell of Ra is projected on for the shares, and not for the counts.", "The d shells of Ra and La are wide enough to take in part of the neighbours' states, so their weight in the filled states can be too high.", "The f shell of La is empty in the free atom, so its count is mixed in from other states, and its weight in the filled states depends much on the projection.", "r²SCAN puts the empty f levels of La too low, so their share of the lowest empty states can be too high.", "These states are calculated without spin–orbit coupling, which would split Te 5p.", "The remaining notes are on the crystal's structure and ground state.", "Nearly all the compounds of Ra from which the hull is built are copies of like elements' compounds, so a missing competing phase is likelier than usual.", "The gap in r²SCAN is typically 20 to 30% too narrow, by our tests."], "structure": {"cell": {"a": 8.091}, "sites": [["Li", "4a", 0, 0, 0], ["Ra", "4c", 0.25, 0.25, 0.25], ["La", "4d", 0.75, 0.75, 0.75], ["Te", "4b", 0.5, 0.5, 0.5], ["O", "24f", 0.2621, 0, 0]], "relaxed_in": "r²SCAN", "starting_structure": "a guess, made by putting other elements into another crystal's structure, with its cell estimated from like compounds, by learned potentials and a fit to DFT's volumes"}, "values": {"filled_shells": {"La 5d": {"electrons_per_atom": 1.1, "centre_eV": -2.23, "lower_mark_eV": -5.2, "upper_mark_eV": -1.0}, "La 4f": {"electrons_per_atom": 0.2, "centre_eV": -1.35, "lower_mark_eV": -3.8, "upper_mark_eV": -0.3}, "Te 5s": {"electrons_per_atom": 0.7, "centre_eV": -8.75, "lower_mark_eV": -9.0, "upper_mark_eV": -8.2}, "Te 5p": {"electrons_per_atom": 1.2, "centre_eV": -4.75, "lower_mark_eV": -5.3, "upper_mark_eV": -4.1}, "O 2p": {"electrons_per_atom": 5.1, "centre_eV": -1.81, "lower_mark_eV": -5.2, "upper_mark_eV": -0.3}}, "shares_within_0.3_eV_of_the_valence_band_top_percent": {"O 2p": 94, "Ra 6d": 1, "La 5d": 1, "La 4f": 1, "the rest": 4}, "shares_within_0.3_eV_of_the_conduction_band_bottom_percent": {"La 4f": 98, "O 2p": 1, "La 5d": 1}, "shares_of_the_highest_filled_state_percent": {"O 2p": 97, "La 4f": 2, "the rest": 1}, "shares_of_the_lowest_empty_state_percent": {"La 4f": 74, "Te 5s": 9, "O 2p": 8, "the rest": 9}}, "ground_state": {"method": "r²SCAN", "program": "our DFT code", "energy_above_hull_meV_per_atom": 49, "magnetic_order": "none"}, "run_times": {"this_property": ["Our DFT code, r²SCAN single point with density of states, 2 runs (10 atoms, 6×6×6 k-mesh, 12×12×12 k-mesh for the density of states): 14 to 22 s each on 16 vCPUs (Intel Xeon).", "Of these, the runs added for the analysis of the shells (methods run: r²SCAN) used 5.9 vCPU-minutes.", "Of these, the runs added for the analysis of the band edges (methods run: r²SCAN) used 3.7 vCPU-minutes.", "A calculation may also rest on runs that weren't added for it."]}}